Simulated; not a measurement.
{"property": "nucleation of a metal on a surface: a small cluster, flat against heaped", "metal": "Pd", "atoms": 3, "substrate": "bare θ-TaN(0001), ending in Ta", "series": ["Pd clusters on bare θ-TaN(0001), ending in Ta, by the number of atoms", "Clusters of 3 atoms on bare θ-TaN(0001), ending in Ta, by the metal", "Clusters of 3 Pd atoms, by the substrate"], "slab": "The slab was cut from the bulk crystal, with 7 atomic layers, and Ta outermost on both sides. The lowest 3 are held at the bulk's places. Its cell has 84 atoms. θ-TaN has the structure of WC, and isn't the usual hexagonal phase, ε. Barrier films are mostly cubic or amorphous.", "method": "Plane-wave PAW DFT, with a dipole correction, a 3×3 k-mesh and 0.15 eV of Gaussian smearing, from which the energies are extrapolated to none. PBEsol (cutoff 510 eV) chose the structures. r²SCAN+rVV10 (510 eV) and RPBE (510 eV) relaxed those again wherever they give a value, with no wider search. All are on r²SCAN+rVV10's lattice. In the DFT code each final energy had a search for lower electronic states with collinear spins, which doesn't try every magnetic order. There is no spin–orbit, zero-point or thermal term, and no vibrations were calculated. The free atom is in each method's lowest state, which needn't be the real atom's.", "search": "The learned potentials PET-MAD-S v1.6.0 and PET-OMat-S v1.0.0 (with D3) and a third one relaxed 370 random, grown and altered starts, and any that split or came within 4.3 Å of its periodic image was dropped. PBEsol at 450 eV on a 2×2 k-mesh shifted off Γ began to relax 8 of their low structures, and went on with 3, of which 2 had the full settings. A potential also chose some of the relaxations' steps, but every structure here ends on DFT's own forces (at most 0.06 eV/Å, or 0.08 in the other relaxed methods).", "definitions": "A cluster is heaped if an atom sits on top of others, or stands over 1.2 Å above one and clearly further from the slab, so an upright one counts. Any other is called flat, and can be tilted, puckered or even three-dimensional. Either may be a saddle. One under which a bond of the slab has parted counts apart, as reacted. Reactions, alloying and defects weren't searched for. But for their difference, the energies are of the lower of flat and heaped, and a positive binding is a gain.", "known_errors": "This method missed our own marks against measurements. In r²SCAN+rVV10, dimers' binding on metals had a median error of 47% (0.09 eV; always guessing the measured median gives 34%), too strong in 6 of 14, with the right sign in 10 of 11 changes over 0.1 eV. Lone atoms' binding, nearly all on metals, had a median error of 26% (0.53 eV; always guessing the measured median gives 15%), too strong in 21 of 26, with the right sign in 48 of 62 changes over 0.1 eV. Whether the flat cluster of six is the lower gave the observed wetting in 50 of 59 pairs, and wrongly said 'wets' in 9 and 'does not wet' in 0, while guessing that metals alone are wetted gets 50. No nitride, silica or passivated face was among these. A search of twice the effort from another seed, on 25 random pairs of this sort, ended over 0.1 eV lower for 8 of 129 structures and as much higher for 1 (by at most 1.2 eV, or 11% of that one's binding against free atoms). It found 6 forms that the first hadn't, and missed 3. With a denser mesh (and a metal one layer thicker) or a wider sheet, the binding per atom of 12 clusters of four against free atoms moved by at most 0.09 eV (2%). Heaped less flat moved by at most 0.11 eV (10% of its mean size), but for one case whose new search missed the lowest heap, by 2.0 eV.", "doubts": ["Bulk Pd is magnetic in r²SCAN+rVV10 and RPBE, which the real metal isn't.", "Some of these results are doubtful; see the notes after them."], "energies_eV": {"binding per atom, against lone adatoms": {"PBEsol": 0.04, "r²SCAN+rVV10": 0.04, "RPBE": -0.03}, "binding of the last atom, against a lone adatom": {"PBEsol": 0.11, "r²SCAN+rVV10": 0.14, "RPBE": -0.01}, "energy per atom over the bulk metal": {"PBEsol": -1.01, "r²SCAN+rVV10": -0.99, "RPBE": -1.21}, "binding per atom, against free atoms": {"PBEsol": 5.45, "r²SCAN+rVV10": 5.43, "RPBE": 4.31}}, "agreement_on_the_sign": {"binding per atom, against lone adatoms": "too close to tell, as a value is within 0.04 eV of zero"}, "forms_not_found": {"heaped": "The potentials' search gave no heaped structure, so DFT tried none."}, "structures_in_PBEsol": {"surface_cell_ang": [[10.15, 0.0], [-5.07, 8.79]], "flat": {"shape": "a line", "raised_atoms": 0, "distances_between_neighbours_ang": [2.9, 2.9], "each_atom's_nearest_in_the_slab_ang": ["Ta 2.57, Ta 2.60, Ta 2.64", "Ta 2.60, Ta 2.64, Ta 2.64", "Ta 2.57, Ta 2.60, Ta 2.64"], "heights_over_the_clean_slab's_highest_atom_but_H_ang": [1.97, 2.0, 1.97], "largest_move_of_a_slab_atom_but_H_ang": 0.05, "bader_charge_e": -1.99, "atoms'_Hirshfeld_moments_muB": [0.0, 0.0, 0.0], "moment_of_the_cell_muB": 0.0, "work_function_eV": 4.25, "binding_within_the_cluster_lifted_off_and_frozen_eV": 2.05, "binding_of_that_frozen_cluster_to_the_slab_eV": 14.31, "distance_to_its_periodic_image_ang": 5.9, "atoms_from_its_middle_ang": ["Pd 0.00 2.90 -0.01", "Pd 0.00 0.00 0.02", "Pd 0.00 -2.90 -0.01"], "nearest_slab_atoms_ang": ["Ta 1.68 2.92 -1.96", "Ta 1.68 -2.92 -1.96", "Ta 1.69 0.00 -1.95", "Ta -0.94 -1.47 -1.96", "Ta -0.94 1.47 -1.96", "Ta -0.90 4.42 -1.96", "Ta -0.90 -4.42 -1.96"]}}, "lone_adatom": {"binding_against_the_free_atom_eV": {"PBEsol": 5.42, "r²SCAN+rVV10": 5.38, "RPBE": 4.34}, "in_PBEsol": {"each_atom's_nearest_in_the_slab_ang": ["Ta 2.59, Ta 2.59, Ta 2.59"], "heights_over_the_clean_slab's_highest_atom_but_H_ang": [1.95], "largest_move_of_a_slab_atom_but_H_ang": 0.04, "bader_charge_e": -0.7, "atoms'_Hirshfeld_moments_muB": [0.0], "moment_of_the_cell_muB": 0.0, "work_function_eV": 4.7}}, "free_atom's_unpaired_electrons": {"PBEsol": 0.0, "r²SCAN+rVV10": 0.0, "RPBE": 0.0}, "bulk_metal_cohesive_energy_eV": {"PBEsol": 4.44, "r²SCAN+rVV10": 4.44, "RPBE": 3.09}, "clean_slab_in_PBEsol": {"work_function_eV": 5.13}, "other_runs": "Those of the lone adatom, the clean slab and the other references are in this pair's record of two atoms, and each smaller cluster's in its own.", "notes_on_the_results": {"doubts": ["The program questioned the state or energy of the lone adatom in r²SCAN+rVV10 (unconfirmed_state), the flat cluster in r²SCAN+rVV10 (unconfirmed_state) and the clean slab in r²SCAN+rVV10 (lower_energy_magnetic_state, unconfirmed_state).", "The clean slab is magnetic in r²SCAN+rVV10, which may be an artefact, and the energies there include whatever of that magnetism the metal quenches."]}, "run_times": ["relaxations with a learned potential, and not DFT, 3 runs (87 atoms): 1 to 11 s each on one shared H100.", "search for a cluster's structures on the learned potential PET-MAD-S v1.6.0 (87 atoms): 566 s on 8 vCPUs (AMD EPYC).", "search for a cluster's structures on the learned potential PET-OMat-S v1.0.0 (87 atoms): 217 s on 8 vCPUs (AMD EPYC).", "PBEsol points of a first look at a cluster, in the DFT code, 4 runs (87 atoms): 87 to 212 s each on 8 vCPUs (AMD EPYC, AMD EPYC 9755, Intel Xeon).", "PBEsol points of a first look at a cluster (first steps chosen on PET-MAD-S v1.6.0, corrected to them), in the DFT code, 2 runs (87 atoms): 137 to 194 s each on 8 vCPUs (AMD EPYC 9755, Intel Xeon).", "PBEsol points of a first look at a cluster (first steps chosen on PET-OMat-S v1.0.0, corrected to them), in the DFT code, 2 runs (87 atoms): 180 to 546 s each on 8 vCPUs (Intel Xeon).", "PBEsol points that relax a cluster, with the search for lower states, in the DFT code (87 atoms): 1,137 s on 16 vCPUs (AMD EPYC 9755).", "PBEsol points that relax a cluster, with the search for lower states (first steps chosen on PET-MAD-S v1.6.0, corrected to them), in the DFT code (87 atoms): 1,016 s on 16 vCPUs (Intel Xeon).", "r²SCAN+rVV10 points that relax a cluster, with the search for lower states, in the DFT code (87 atoms): 5,222 s on 16 vCPUs (Intel Xeon).", "RPBE points that relax a cluster, with the search for lower states, in the DFT code (87 atoms): 3,038 s on 16 vCPUs (Intel Xeon Platinum 8259CL).", "PBEsol single points of a cluster lifted off its slab, with the search for lower states, in the DFT code (3 atoms): 25 s on 8 vCPUs (AMD EPYC 9755)."]}